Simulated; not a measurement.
{"material": "Pmmn RuB₂(100) on I222 Ag₂BaSnS₄(010)", "family": "metals on semiconductors and insulators", "design": {"substrate": "Ag2BaSnS4", "film": "RuB2", "fit": 1}, "method": "One abrupt interface between two stoichiometric slabs in vacuum, at 0 K, with the film strained to the substrate. Indices are on the axes of each space group's standard setting. Each crystal was relaxed beforehand in r²SCAN+rVV10 in VASP. The learned potential PET-MAD ranked its faces and endings, and with D3 chose the arrangement, and but for magnetic metals and some other magnets set the film's thinning and inner displacements and each slab's far face, which DFT holds as they are. r²SCAN+rVV10 in our DFT code (PAW, 480 eV, dipole correction) relaxed up to 6 Å on each side of the interface, and the same atoms of each slab alone, for up to three pairs of endings. The values are those of the pair with the highest work of separation less the cost of its two cuts, which is the potential's less what the bare slabs gain in DFT. Band edges are those of the unstrained bulk crystals in HSE06, plus any spin–orbit shift from r²SCAN in VASP, lined up by the atoms' potentials in each slab's middle, and followed to the interface along any field there.", "check_against_measurements": {"summary": "The barriers were compared with published measurements on 249 pairs, whatever face was measured and with a pair's two barriers related by its measured gap, and were 0.45 eV off for electrons and 0.53 for holes (root mean square), with the largest misses on wide gaps. Their differences between two substrates under one metal beat predicting none, though for electrons only narrowly without the gaps of over 5 eV, but those between two metals on one substrate didn't: they were 0.44 eV off against 0.38, though 70% of those measured at 0.2 eV or more had the right sign. The works were compared with those of 62 pairs, mostly from liquid drops on ceramics or glass and then raised by 28% (the median by which the solid metals' calculated surface energies exceed their liquids' measured surface tensions), and were 0.76 J/m² too high on average, most of all on nitrides, SiC and diamond, and their differences were worse than predicting none (1.04 against 0.54 J/m²). The dipole is unchecked. Where two metals' barriers were calculated to differ by 0.65 eV or more, the measured difference was typically a third of that, so a ranking of metals is the calculation's, and may not hold in real contacts. The 25 electron barriers that were calculated at 0.6 eV or less, with 1.5 eV or more for holes, were 0.5 eV too low on average. About a fifth of the library was added after this comparison: most of its magnets, ordered alloys and semimetals, every crystal of over 24 atoms, and those with Pr, Nd or a noble gas. Eleven electron barriers with those metals, seven of them Cr's, were then 0.77 eV off, or 0.43 without Cr on BN, which was 2.2 eV too low. Three more were stopped unfinished.", "properties": {"electron barrier": {"bar": "missed, with an error in a change of substrate of 0.63 eV, against a bar of 0.40 and 1.31 for predicting no change", "least_change_taken_as_resolved": "0.65 eV"}, "hole barrier": {"bar": "missed, with an error in a change of substrate of 0.80 eV, against a bar of 0.40 and 1.71 for predicting no change", "least_change_taken_as_resolved": "0.8 eV"}}, "failed": {"a barrier's change between two metals on one substrate": "an error of 0.44 eV, against a bar of 0.40 and 0.38 for predicting no change", "work of separation": "an error in a change of 1.04 J/m², against a bar of 0.45 and 0.54 for predicting no change"}}, "known_limit": "Against measurements of liquid metals on crystals with a gap, this method's works of separation did worse than predicting no change. They are those of ideal, clean faces, and can be many times the measured ones, above all on diamond, SiC and nitrides.", "warnings": ["Nothing tests how far the two crystals would react in time, or whether this interface could be grown. Other faces, endings or oxygen contents can give very different values."], "caution": "Some of these results are doubtful; see the notes after them.", "substrate": {"formula": "Ag2BaSnS4", "space_group": "I222", "lattice_lengths_A": [6.845, 7.15, 8.089], "face": "(010)", "cells_in_the_ending": 1, "outer_planes_before_relaxing": "S₂, Ag₂BaSn at 1.4 Å, S₂ at 2.8 Å", "on_the_relaxed_bare_face": "each element's outermost atom lies at a depth of 0.0 Å for S, 1.3 Å for Sn, 1.4 Å for Ag and 1.5 Å for Ba", "hse06_gap_eV": 1.32, "r2scan_rvv10_gap_without_spin_orbit_coupling_eV": 0.72, "spin_orbit_coupling_included": true, "bare_ionisation_energy_eV": 5.39, "bare_electron_affinity_eV": 4.07}, "film": {"formula": "RuB2", "space_group": "Pmmn", "lattice_lengths_A": [2.861, 4.645, 4.038], "face": "(100)", "cells_in_the_ending": 1, "outer_planes_before_relaxing": "RuB₂, RuB₂ at 1.4 Å, RuB₂ at 2.9 Å", "on_the_relaxed_bare_face": "each element's outermost atom lies at a depth of 0.0 Å for B and 0.1 Å for Ru", "note": "The lattice lengths are the unstrained crystal's, and the bare levels the strained film's.", "bare_work_function_eV": 5.15}, "fit": "6 cells of RuB₂(100) on 2 of Ag₂BaSnS₄(010), with [001] along [001], in 110.7 Å² and 256 atoms; the film is strained by +0.2% and −1.8% in the plane and +0.9% along its normal", "values": {"electron_barrier_eV": 0.88, "hole_barrier_eV": 0.45, "work_of_separation_J_per_m2": 1.42, "shortest_distance_across_A": 1.83, "interface_dipole_eV": 0.21}, "standard_errors": {}, "definitions": {"electron_barrier_eV": "The substrate's conduction edge less the Fermi level.", "hole_barrier_eV": "The Fermi level less the substrate's valence edge.", "work_of_separation_J_per_m2": "The energy to part the interface into two relaxed slabs, with the film still strained.", "shortest_distance_across_A": "The shortest distance between an atom of the substrate and one of the film.", "interface_dipole_eV": "How far joining raises the film's levels against the substrate's, from where a common vacuum level puts them."}, "search": ["the learned potential PET-MAD, with D3's dispersion, relaxed 32 placings, and has a work of separation of 1.56 J/m² for this one", "Ag₂BaSnS₄ ends, before relaxing and in one cell of its face, in S₂, Ag₂BaSn at 1.4 Å, S₂ at 2.8 Å", "RuB₂ ends, before relaxing and in one cell of its face, in RuB₂, RuB₂ at 1.4 Å, RuB₂ at 2.9 Å"], "other_endings": [], "bonding": "shortest distance across 1.83 Å (B–S, the film's atom first); contacts within 1.17 times their covalent radii and 0.7 Å of both atoms' shortest: B–S 3.6 per nm² at 1.83–1.90 Å, B–Ag 6.3 per nm² at 2.29–2.50 Å, Ru–S 3.6 per nm² at 2.35–2.50 Å, Ru–Sn 1.8 per nm² at 2.72–2.78 Å, Ru–Ag 4.5 per nm² at 2.81–3.01 Å", "structure": {"cell_A": [[0.0, 8.089, 0.0], [-13.69, 0.0, 0.0], [0.0, 0.0, 50.4]], "symbols": "S S Ag Ag Ba Sn S S S S Ag Ag Ba Sn S S S S Ag Ag Ba Sn S S S S Ag Ag Ba Sn S S S S Ag Ag Ba Sn S S S S Ag Ag Ba Sn S S S S Ag Ag Ba Sn S S S S Ag Ag Ba Sn S S S S Ag Ag Ba Sn S S S S Ag Ag Ba Sn S S S S Ag Ag Ba Sn S S S S Ag Ag Ba Sn S S S S Ag Ag Ba Sn S S S S Ag Ag Ba Sn S S Ru B B Ru B B Ru B B Ru B B Ru B B Ru B B Ru B B Ru B B Ru B B Ru B B Ru B B Ru B B Ru B B Ru B B Ru B B Ru B B Ru B B Ru B B Ru B B Ru B B Ru B B Ru B B Ru B B Ru B B Ru B B Ru B B Ru B B Ru B B Ru B B Ru B B Ru B B Ru B B Ru B B Ru B B Ru B B Ru B B Ru B B Ru B B Ru B B Ru B B Ru B B Ru B B Ru B B Ru B B Ru B B Ru B B Ru B B Ru B B", "substrate_atoms": 112, "positions_from_the_learned_potential_A": [[-2.1, 2.49, 7.29], [-4.74, 5.6, 7.29], [-6.71, 5.5, 8.7], [-6.98, 2.59, 8.7], [-3.42, 8.09, 8.82], [-3.42, 4.05, 8.55], [-4.89, 2.68, 9.96], [-1.95, 5.41, 9.95], [-5.44, 6.71, 10.95], [-1.41, 1.39, 10.95], [-3.45, 1.52, 12.3], [-3.39, 6.56, 12.3], [-6.84, 4.05, 12.28], [-6.85, 0.0, 12.32], [-1.39, 6.71, 13.71], [-5.45, 1.38, 13.71], [-2.03, 2.67, 14.5], [-4.81, 5.42, 14.5], [-6.85, 5.57, 15.89], [-6.85, 2.52, 15.89], [-3.42, 0.0, 15.89], [-3.42, 4.04, 15.89], [-4.81, 2.67, 17.28], [-2.03, 5.42, 17.28], [-5.45, 6.71, 18.08], [-1.39, 1.38, 18.08], [-3.42, 1.52, 19.47], [-3.42, 6.57, 19.47], [-6.85, 4.04, 19.47], [-6.85, 0.0, 19.47], [-1.39, 6.71, 20.86], [-5.45, 1.38, 20.86], [-2.03, 2.67, 21.65], [-4.81, 5.42, 21.65], [-6.85, 5.57, 23.04], [-6.85, 2.52, 23.04], [-3.42, 0.0, 23.04], [-3.42, 4.04, 23.04], [-4.81, 2.67, 24.43], [-2.03, 5.42, 24.43], [-5.45, 6.71, 25.23], [-1.39, 1.38, 25.23], [-3.47, 1.55, 26.57], [-3.38, 6.59, 26.48], [-6.9, 4.0, 26.72], [-6.82, 0.0, 26.59], [-1.41, 6.65, 27.9], [-5.51, 1.46, 27.98], [-1.84, 2.65, 29.39], [-5.06, 5.18, 29.21], [-5.77, 5.78, 31.64], [-7.74, 2.92, 31.09], [-3.47, 7.92, 29.75], [-3.54, 3.9, 30.57], [-4.93, 1.83, 31.52], [-1.81, 5.89, 31.47], [-8.95, 2.49, 7.29], [-11.59, 5.6, 7.29], [-13.55, 5.5, 8.7], [-0.13, 2.59, 8.7], [-10.27, 8.09, 8.82], [-10.27, 4.05, 8.55], [-11.73, 2.68, 9.96], [-8.8, 5.41, 9.95], [-12.28, 6.71, 10.95], [-8.25, 1.39, 10.95], [-10.29, 1.52, 12.3], [-10.24, 6.56, 12.3], [-13.69, 4.05, 12.28], [-0.0, 0.0, 12.32], [-8.24, 6.71, 13.71], [-12.3, 1.38, 13.71], [-8.88, 2.67, 14.5], [-11.66, 5.42, 14.5], [0.0, 5.57, 15.89], [0.0, 2.52, 15.89], [-10.27, 0.0, 15.89], [-10.27, 4.04, 15.89], [-11.66, 2.67, 17.28], [-8.88, 5.42, 17.28], [-12.3, 6.71, 18.08], [-8.24, 1.38, 18.08], [-10.27, 1.52, 19.47], [-10.27, 6.57, 19.47], [0.0, 4.04, 19.47], [0.0, 0.0, 19.47], [-8.24, 6.71, 20.86], [-12.3, 1.38, 20.86], [-8.88, 2.67, 21.65], [-11.66, 5.42, 21.65], [0.0, 5.57, 23.04], [0.0, 2.52, 23.04], [-10.27, 0.0, 23.04], [-10.27, 4.04, 23.04], [-11.66, 2.67, 24.43], [-8.88, 5.42, 24.43], [-12.3, 6.71, 25.23], [-8.24, 1.38, 25.23], [-10.34, 1.55, 26.49], [-10.26, 6.53, 26.63], [-13.65, 4.08, 26.81], [-13.66, 0.03, 26.63], [-8.11, 6.56, 27.88], [-12.29, 1.46, 27.98], [-9.33, 3.32, 29.25], [-11.92, 6.01, 29.02], [-13.1, 7.01, 31.01], [-0.95, 1.83, 31.62], [-9.76, 0.25, 29.62], [-11.02, 4.57, 30.78], [-11.31, 1.74, 31.53], [-8.91, 5.91, 31.39], [-1.07, 7.72, 43.04], [-11.04, 5.75, 43.11], [-0.23, 5.75, 43.1], [-12.48, 4.92, 41.82], [-11.59, 6.88, 41.8], [-13.37, 6.88, 41.8], [-1.07, 7.73, 40.27], [-11.1, 5.77, 40.33], [-0.18, 5.77, 40.33], [-12.48, 4.89, 38.89], [-11.58, 6.85, 38.88], [-13.38, 6.85, 38.88], [-1.07, 7.7, 37.44], [-11.11, 5.74, 37.44], [-0.17, 5.74, 37.44], [-12.49, 4.87, 36.03], [-11.58, 6.82, 35.98], [-13.39, 6.82, 35.98], [-1.12, 7.68, 34.5], [-11.08, 5.67, 34.52], [-0.2, 5.71, 34.51], [-12.44, 4.83, 33.2], [-11.64, 6.82, 33.25], [-13.36, 6.83, 33.21], [-10.2, 7.72, 43.04], [-6.48, 5.75, 43.11], [-9.36, 5.75, 43.1], [-7.92, 4.92, 41.82], [-7.03, 6.88, 41.8], [-8.81, 6.88, 41.8], [-10.2, 7.73, 40.27], [-6.54, 5.77, 40.33], [-9.3, 5.77, 40.33], [-7.92, 4.89, 38.89], [-7.02, 6.85, 38.88], [-8.82, 6.85, 38.88], [-10.2, 7.7, 37.43], [-6.54, 5.74, 37.45], [-9.3, 5.74, 37.44], [-7.92, 4.87, 36.03], [-7.02, 6.84, 36.01], [-8.82, 6.83, 35.98], [-10.21, 7.66, 34.49], [-6.52, 5.73, 34.59], [-9.28, 5.72, 34.53], [-7.88, 4.83, 33.27], [-7.05, 6.85, 33.26], [-8.79, 6.84, 33.01], [-5.64, 7.72, 43.04], [-1.92, 5.75, 43.11], [-4.8, 5.75, 43.1], [-3.35, 4.92, 41.82], [-2.46, 6.88, 41.8], [-4.24, 6.88, 41.8], [-5.64, 7.73, 40.27], [-1.97, 5.77, 40.33], [-4.74, 5.77, 40.33], [-3.36, 4.89, 38.89], [-2.45, 6.85, 38.88], [-4.26, 6.85, 38.88], [-5.63, 7.7, 37.45], [-1.98, 5.74, 37.44], [-4.73, 5.74, 37.45], [-3.35, 4.87, 36.01], [-2.45, 6.82, 35.98], [-4.25, 6.83, 36.01], [-5.61, 7.69, 34.56], [-2.01, 5.74, 34.51], [-4.71, 5.72, 34.54], [-3.34, 4.81, 33.13], [-2.46, 6.84, 32.94], [-4.22, 6.82, 33.18], [-1.07, 3.68, 43.04], [-11.04, 1.71, 43.11], [-0.23, 1.71, 43.1], [-12.48, 0.87, 41.82], [-11.59, 2.84, 41.8], [-13.37, 2.84, 41.8], [-1.07, 3.68, 40.27], [-11.1, 1.72, 40.33], [-0.18, 1.72, 40.33], [-12.48, 0.84, 38.89], [-11.58, 2.81, 38.88], [-13.38, 2.81, 38.88], [-1.07, 3.66, 37.44], [-11.11, 1.7, 37.44], [-0.17, 1.7, 37.45], [-12.49, 0.82, 36.04], [-11.59, 2.78, 35.99], [-13.39, 2.79, 36.01], [-1.09, 3.64, 34.51], [-11.12, 1.66, 34.56], [-0.21, 1.66, 34.59], [-12.55, 0.74, 33.26], [-11.59, 2.73, 33.05], [-13.33, 2.78, 33.28], [-10.2, 3.68, 43.04], [-6.48, 1.71, 43.11], [-9.36, 1.71, 43.1], [-7.92, 0.87, 41.82], [-7.03, 2.84, 41.8], [-8.81, 2.84, 41.8], [-10.2, 3.68, 40.27], [-6.54, 1.72, 40.33], [-9.3, 1.72, 40.33], [-7.92, 0.84, 38.89], [-7.02, 2.81, 38.88], [-8.82, 2.81, 38.88], [-10.21, 3.66, 37.44], [-6.54, 1.7, 37.46], [-9.3, 1.7, 37.45], [-7.92, 0.83, 36.06], [-7.02, 2.78, 36.01], [-8.83, 2.78, 35.99], [-10.2, 3.62, 34.51], [-6.51, 1.68, 34.57], [-9.31, 1.64, 34.54], [-7.88, 0.84, 33.29], [-7.04, 2.79, 33.25], [-8.76, 2.77, 33.25], [-5.64, 3.68, 43.04], [-1.92, 1.71, 43.11], [-4.8, 1.71, 43.1], [-3.35, 0.87, 41.82], [-2.46, 2.84, 41.8], [-4.24, 2.84, 41.8], [-5.64, 3.68, 40.27], [-1.97, 1.72, 40.33], [-4.74, 1.72, 40.33], [-3.36, 0.84, 38.89], [-2.45, 2.81, 38.88], [-4.26, 2.81, 38.88], [-5.64, 3.66, 37.45], [-1.97, 1.7, 37.45], [-4.73, 1.7, 37.45], [-3.35, 0.82, 36.04], [-2.45, 2.79, 36.01], [-4.25, 2.78, 36.01], [-5.62, 3.66, 34.54], [-2.0, 1.67, 34.56], [-4.73, 1.69, 34.58], [-3.4, 0.82, 33.21], [-2.53, 2.75, 33.22], [-4.34, 2.75, 33.06]], "relaxed_positions_A": [[-2.1, 2.49, 7.29], [-4.74, 5.6, 7.29], [-6.71, 5.5, 8.7], [-6.98, 2.59, 8.7], [-3.42, 8.09, 8.82], [-3.42, 4.05, 8.55], [-4.89, 2.68, 9.96], [-1.95, 5.41, 9.95], [-5.44, 6.71, 10.95], [-1.41, 1.39, 10.95], [-3.45, 1.52, 12.3], [-3.39, 6.56, 12.3], [-6.84, 4.05, 12.28], [-6.85, 0.0, 12.32], [-1.39, 6.71, 13.71], [-5.45, 1.38, 13.71], [-2.03, 2.67, 14.5], [-4.81, 5.42, 14.5], [-6.85, 5.57, 15.89], [-6.85, 2.52, 15.89], [-3.42, 0.0, 15.89], [-3.42, 4.04, 15.89], [-4.81, 2.67, 17.28], [-2.03, 5.42, 17.28], [-5.45, 6.71, 18.08], [-1.39, 1.38, 18.08], [-3.42, 1.52, 19.47], [-3.42, 6.57, 19.47], [-6.85, 4.04, 19.47], [-6.85, 0.0, 19.47], [-1.39, 6.71, 20.86], [-5.45, 1.38, 20.86], [-2.03, 2.67, 21.65], [-4.81, 5.42, 21.65], [-6.85, 5.57, 23.04], [-6.85, 2.52, 23.04], [-3.42, 0.0, 23.04], [-3.42, 4.04, 23.04], [-4.81, 2.67, 24.43], [-2.03, 5.42, 24.43], [-5.45, 6.71, 25.23], [-1.39, 1.38, 25.23], [-3.48, 1.54, 26.55], [-3.38, 6.6, 26.47], [-6.91, 3.99, 26.71], [-6.82, -0.0, 26.6], [-1.43, 6.66, 27.89], [-5.51, 1.44, 28.01], [-1.82, 2.68, 29.36], [-5.05, 5.18, 29.16], [-5.77, 5.68, 31.6], [-7.88, 2.9, 31.04], [-3.46, 7.89, 29.78], [-3.55, 3.88, 30.55], [-4.87, 1.83, 31.53], [-1.71, 5.9, 31.52], [-8.95, 2.49, 7.29], [-11.59, 5.6, 7.29], [-13.55, 5.5, 8.7], [-0.13, 2.59, 8.7], [-10.27, 8.09, 8.82], [-10.27, 4.05, 8.55], [-11.73, 2.68, 9.96], [-8.8, 5.41, 9.95], [-12.28, 6.71, 10.95], [-8.25, 1.39, 10.95], [-10.29, 1.52, 12.3], [-10.24, 6.56, 12.3], [-13.69, 4.05, 12.28], [-0.0, 0.0, 12.32], [-8.24, 6.71, 13.71], [-12.3, 1.38, 13.71], [-8.88, 2.67, 14.5], [-11.66, 5.42, 14.5], [0.0, 5.57, 15.89], [0.0, 2.52, 15.89], [-10.27, 0.0, 15.89], [-10.27, 4.04, 15.89], [-11.66, 2.67, 17.28], [-8.88, 5.42, 17.28], [-12.3, 6.71, 18.08], [-8.24, 1.38, 18.08], [-10.27, 1.52, 19.47], [-10.27, 6.57, 19.47], [0.0, 4.04, 19.47], [0.0, 0.0, 19.47], [-8.24, 6.71, 20.86], [-12.3, 1.38, 20.86], [-8.88, 2.67, 21.65], [-11.66, 5.42, 21.65], [0.0, 5.57, 23.04], [0.0, 2.52, 23.04], [-10.27, 0.0, 23.04], [-10.27, 4.04, 23.04], [-11.66, 2.67, 24.43], [-8.88, 5.42, 24.43], [-12.3, 6.71, 25.23], [-8.24, 1.38, 25.23], [-10.33, 1.58, 26.5], [-10.28, 6.53, 26.65], [-13.66, 4.09, 26.78], [-13.66, 0.02, 26.63], [-8.12, 6.56, 27.88], [-12.29, 1.46, 27.99], [-9.45, 3.36, 29.21], [-11.95, 6.11, 28.99], [-13.14, 7.44, 30.81], [-0.95, 1.79, 31.54], [-9.72, 0.25, 29.64], [-11.17, 4.62, 30.78], [-11.23, 1.78, 31.55], [-8.98, 5.87, 31.39], [-1.07, 7.7, 43.06], [-11.04, 5.73, 43.13], [-0.23, 5.73, 43.12], [-12.47, 4.89, 41.84], [-11.58, 6.86, 41.81], [-13.37, 6.86, 41.81], [-1.07, 7.7, 40.29], [-11.1, 5.74, 40.35], [-0.17, 5.74, 40.35], [-12.48, 4.86, 38.9], [-11.57, 6.83, 38.9], [-13.38, 6.83, 38.9], [-1.07, 7.69, 37.44], [-11.1, 5.73, 37.45], [-0.16, 5.73, 37.45], [-12.48, 4.85, 36.05], [-11.57, 6.8, 35.99], [-13.39, 6.81, 35.97], [-1.1, 7.68, 34.5], [-11.08, 5.67, 34.54], [-0.18, 5.72, 34.5], [-12.45, 4.83, 33.24], [-11.64, 6.81, 33.23], [-13.39, 6.8, 33.06], [-10.19, 7.7, 43.06], [-6.47, 5.73, 43.13], [-9.35, 5.73, 43.12], [-7.91, 4.89, 41.84], [-7.02, 6.86, 41.81], [-8.8, 6.86, 41.81], [-10.19, 7.7, 40.29], [-6.53, 5.74, 40.35], [-9.3, 5.74, 40.35], [-7.91, 4.86, 38.9], [-7.01, 6.83, 38.9], [-8.81, 6.83, 38.9], [-10.2, 7.69, 37.43], [-6.54, 5.73, 37.45], [-9.29, 5.73, 37.45], [-7.91, 4.85, 36.04], [-7.01, 6.82, 36.0], [-8.82, 6.83, 35.98], [-10.23, 7.66, 34.5], [-6.52, 5.72, 34.56], [-9.27, 5.73, 34.54], [-7.88, 4.82, 33.25], [-7.07, 6.84, 33.22], [-8.83, 6.84, 32.98], [-5.63, 7.7, 43.06], [-1.91, 5.73, 43.13], [-4.79, 5.73, 43.12], [-3.35, 4.89, 41.84], [-2.46, 6.86, 41.81], [-4.24, 6.86, 41.81], [-5.63, 7.7, 40.29], [-1.97, 5.74, 40.35], [-4.73, 5.74, 40.35], [-3.35, 4.86, 38.9], [-2.45, 6.83, 38.9], [-4.25, 6.83, 38.9], [-5.63, 7.69, 37.44], [-1.98, 5.73, 37.45], [-4.72, 5.72, 37.45], [-3.34, 4.85, 36.01], [-2.44, 6.82, 35.98], [-4.25, 6.81, 36.0], [-5.6, 7.69, 34.53], [-1.99, 5.73, 34.54], [-4.7, 5.71, 34.51], [-3.31, 4.81, 33.1], [-2.41, 6.87, 32.92], [-4.19, 6.83, 33.16], [-1.07, 3.65, 43.06], [-11.04, 1.68, 43.13], [-0.23, 1.68, 43.12], [-12.47, 0.85, 41.84], [-11.58, 2.81, 41.81], [-13.37, 2.81, 41.81], [-1.07, 3.66, 40.29], [-11.1, 1.7, 40.35], [-0.17, 1.7, 40.35], [-12.48, 0.82, 38.9], [-11.57, 2.79, 38.9], [-13.38, 2.78, 38.9], [-1.07, 3.65, 37.44], [-11.1, 1.68, 37.45], [-0.16, 1.68, 37.45], [-12.48, 0.8, 36.03], [-11.57, 2.77, 35.99], [-13.38, 2.77, 36.01], [-1.07, 3.64, 34.54], [-11.12, 1.67, 34.57], [-0.18, 1.65, 34.58], [-12.54, 0.75, 33.22], [-11.55, 2.76, 33.06], [-13.34, 2.78, 33.25], [-10.19, 3.65, 43.06], [-6.47, 1.68, 43.13], [-9.35, 1.68, 43.12], [-7.91, 0.85, 41.84], [-7.02, 2.81, 41.81], [-8.8, 2.81, 41.81], [-10.19, 3.66, 40.29], [-6.53, 1.7, 40.35], [-9.3, 1.7, 40.35], [-7.91, 0.82, 38.9], [-7.01, 2.79, 38.9], [-8.81, 2.78, 38.9], [-10.2, 3.65, 37.44], [-6.53, 1.69, 37.46], [-9.29, 1.68, 37.46], [-7.91, 0.81, 36.08], [-7.0, 2.78, 36.0], [-8.82, 2.76, 36.0], [-10.19, 3.62, 34.53], [-6.51, 1.67, 34.56], [-9.31, 1.64, 34.54], [-7.89, 0.83, 33.31], [-7.04, 2.76, 33.16], [-8.79, 2.75, 33.2], [-5.63, 3.65, 43.06], [-1.91, 1.68, 43.13], [-4.79, 1.68, 43.12], [-3.35, 0.85, 41.84], [-2.46, 2.81, 41.81], [-4.24, 2.81, 41.81], [-5.63, 3.66, 40.29], [-1.97, 1.7, 40.35], [-4.73, 1.7, 40.35], [-3.35, 0.82, 38.9], [-2.45, 2.79, 38.9], [-4.25, 2.78, 38.9], [-5.63, 3.65, 37.45], [-1.97, 1.68, 37.46], [-4.72, 1.69, 37.46], [-3.35, 0.8, 36.05], [-2.44, 2.77, 36.01], [-4.25, 2.78, 36.01], [-5.61, 3.67, 34.53], [-1.98, 1.66, 34.55], [-4.72, 1.68, 34.59], [-3.37, 0.83, 33.22], [-2.48, 2.76, 33.19], [-4.3, 2.78, 33.07]], "largest_force_eV_per_A": 0.049}, "notes_on_the_results": {"warnings": ["The joined cell has rearranged, moving an atom of Ag in Ag₂BaSnS₄ by 2.1 Å, and another search could end elsewhere.", "The crystals have begun to react or mix, and the values include that. These atoms have lost at least half of their shortest bonds to their own crystal, and are bonded to the other: 2 Ag of Ag₂BaSnS₄ (from S to B) and 3 S of Ag₂BaSnS₄ (from Ag to B)."]}, "run_times": ["structure search with the learned potential PET-MAD and D3 (256 atoms): 783 s on 16 vCPUs (AMD EPYC).", "r²SCAN+rVV10 potentials and edges of a bulk crystal in our DFT code (8 atoms): 7 s on 16 vCPUs (AMD EPYC).", "HSE06 band edges of a bulk crystal in our DFT code (8 atoms): 9 s on 16 vCPUs (AMD EPYC).", "r²SCAN+rVV10 relaxation of a slab in our DFT code, 3 runs (112 to 256 atoms): 92 to 1,250 s each on 16 vCPUs (Intel Xeon).", "r²SCAN+rVV10 single point of a slab in our DFT code, 3 runs (112 to 256 atoms): 57 to 893 s each on 16 vCPUs (Intel Xeon)."]}